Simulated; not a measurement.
{"formula": "TaNiS5", "space_group": "Cmcm", "property": "plasma frequency and Fermi velocity", "method": {"name": "r²SCAN+rVV10", "program": "The DFT code and BoltzTraP2 26.3.1", "known_error": "In our tests on 28 metals, its plasma frequencies missed the measured ones by 13% in the median and were mostly too high, most of all in the magnets Fe and FeSn, at 1.7 and 2.6 times the measured."}, "notes": ["BoltzTraP2 interpolated the bands from 428 irreducible k-points. The sums over the Fermi surface are at 300 K, without spin–orbit coupling. The plasma frequency is Drude's, unscreened. All electrons are taken to have one mean free path λ, which isn't calculated. Correlations that make electrons heavier are left out."], "structure": {"cell": {"a": 3.301, "b": 12.06, "c": 13.012}, "sites": [["Ni", "4a", 0, 0, 0], ["Ta", "4c", 0, 0.4976, 0.25], ["S", "4c", 0, 0.8445, 0.25], ["S", "8f", 0, 0.1032, 0.1437], ["S", "8f", 0, 0.3995, 0.0739]], "relaxed_in": "r²SCAN+rVV10", "starting_structure": "a guess, made by putting other elements into another crystal's structure, and relaxing or resizing it with learned potentials"}, "values": {"plasma_frequency_eV": 2.88, "rms_fermi_velocity_1e5_m_per_s": 5.35, "resistivity_times_mean_free_path_1e-16_ohm_m2": 32.9, "lowest_plasma_frequency_eV": 0.82, "highest_plasma_frequency_eV": 4.07, "resistivity_times_mean_free_path_along_best_axis_1e-16_ohm_m2": 17.8, "resistivity_times_mean_free_path_along_worst_axis_1e-16_ohm_m2": 274}, "ground_state": {"method": "r²SCAN+rVV10", "program": "dft", "energy_above_hull_meV_per_atom": 83, "magnetic_order": "none"}, "notes_on_the_results": {"notes": ["The plasma frequency is 4.07 eV along a, 2.78 along c and 0.82 along b, with a root mean square of 2.88. On their own k-mesh, these sums have 0.21 states per eV and atom at the Fermi level.", "The resistivity times λ is 17.8 × 10⁻¹⁶ Ω m² along a, 31.9 along c and 274 along b, with a harmonic mean of 32.9."]}, "run_times": {"this_property": ["r²SCAN+rVV10 single point with band energies, 5 runs (14 atoms, 225 k-points): from 13 s (bands at 68 k-points) to 20 s (bands at 428 k-points) on 16 vCPUs (AMD EPYC), summing to 85 s.", "BoltzTraP2, band interpolation and Boltzmann transport, 3 runs (14 atoms, 6 bands): from 3 s (68 irreducible k-points) to 4 s (428 irreducible k-points) on 4 vCPUs (AMD EPYC), summing to 10 s.", "Together these used 23 vCPU-minutes."]}}